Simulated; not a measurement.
{"property": "how strain changes a point defect's energies", "host": "bixbyite Y2O3", "formula": "Y2O3", "defect": "Ca on a site of Y paired with Zr on a site of Y", "symbol": "Ca_Y–Zr_Y", "method": "Plane-wave PAW DFT, in a supercell of 160 sites with one k-point away from Γ, Gaussian smearing of 0.01 eV and no symmetry, at 0 K and without vibrations, dispersion or spin–orbit coupling. Each charge starts from its own lowest site, structure and spin, which a search of many sites, rebonded shapes and random moves had found in r²SCAN and HSE06, without strain and with an older build. HSE06 relaxed the atoms to 0.005 eV/Å without strain, and to 0.01 at each strain of the series. DD-r²SCAN, r²SCAN and HSEsol each moved the atoms again, without strain. Each method has its own lattice and elastic constants, and its cutoff's middle is 510 eV in HSE06, 570 eV in DD-r²SCAN, 570 eV in r²SCAN and 570 eV in HSEsol. DD-r²SCAN is a dielectric-dependent global hybrid on r²SCAN, whose 26.7% of exact exchange is the inverse of r²SCAN's optical permittivity. Each relaxed cell was searched for lower electronic states, with an open shell's net spin held. A strained one starts from the unstrained structure and magnetic order, so another form may come lower under strain. Dipoles come from the stress less the perfect supercell's, averaged over the defect's own symmetry. Charged formation energies have Kumagai and Oba's correction, with r²SCAN's static permittivity and its slope in the strain. Their dipoles take the band edge's own slope, in place of the program's estimated offset.", "known_error": "Against measurements, and as a share of their mean size, HSE06 missed the volumes of 12 dopants in Si, Ge, GaAs and diamond by 20% on average, the pressure shifts of 16 levels in Si, Ge, GaAs and InP by 19%, and the traceless dipoles of 6 defects in Si and diamond by 26%, with every clear sign right. Most of those levels' shifts are largely the band's own. No other host was checked, and so no oxide or nitride.", "definitions": "Strain and stress are positive in tension. The conventional cell's a lies along x and its b in the plane of x and y, and tensors are listed as xx, yy, zz, yz, xz and xy. The elastic dipole is minus the formation energy's slope in the strain, with the atoms' chemical potentials fixed. The relaxation volume is that energy's slope in the pressure, where 1 Å³ is 6.24 meV/GPa. It's the crystal's change of volume at a fixed number of sites. An atom's listed neighbours are only its nearest, and may leave out bonds that are over about a tenth longer. A charged defect's values depend on where its electrons go, and have the Fermi level tied to the valence band's top unless they name the conduction band. Where a strain splits either edge, dipoles and slopes take its mean, while the series takes the highest valence state and the lowest conduction one. Under biaxial strain the crystal is a film on the named plane with a free face, and under uniaxial stress a bar along the named direction with free sides, both by linear elasticity. Slopes are for the printed orientation under each equivalent plane or direction. The series takes at each sign the one that lowers the energy most, as if the defect could turn. Each charge is oriented and turned by itself, so the difference of two charges' printed slopes needn't be a level's. The values hold only for the printed form and its copies under the host's symmetry. Any form on an unlike site or along an unlike bond wasn't strained, though it can lie close in energy and have slopes of the other sign.", "notes": ["By the search it can also take the charge -2, at which it wasn't strained.", "All the methods share a supercell and k-point that needn't have the host's symmetry. Where an unpaired electron has nearly equal orbitals to choose from, that can pick one or turn the dipole.", "r²SCAN has no value for the charge +1, since its spin was shared out differently."], "host_crystal": {"space_group": "Ia-3", "a_b_c_Å": {"HSE06": [10.587, 10.587, 10.587], "DD-r²SCAN": [10.566, 10.566, 10.566], "r²SCAN": [10.609, 10.609, 10.609], "HSEsol": [10.511, 10.511, 10.511]}, "volume_per_atom_Å3": {"HSE06": 14.83, "DD-r²SCAN": 14.75, "r²SCAN": 14.93, "HSEsol": 14.52}, "bulk_modulus_GPa": {"HSE06": 149, "DD-r²SCAN": 156, "r²SCAN": 149, "HSEsol": 157}, "elastic_constants_in_HSE06_GPa": {"C11": 226, "C12": 110, "C44": 76}, "band_gap_eV": {"HSE06": 5.69, "DD-r²SCAN": 6.87, "r²SCAN": 4.67, "HSEsol": 5.64}, "gap_under_pressure_meV_per_GPa": {"HSE06": 28.9, "DD-r²SCAN": 29.2, "r²SCAN": 27.2, "HSEsol": 27.0}, "dipole_to_add_per_unit_charge_for_the_conduction_band_in_HSE06_eV": [4.3, 4.3, 4.3, 0.0, 0.0, 0.0]}, "states": [{"charge": 1, "net_spin_μB": 1, "structure_in_HSE06": {"point_group_within_0.04_Å": "1", "in_words": "One Ca has 6 O at 2.33 to 2.48 Å, and lies on a site of Y, which in the perfect crystal has 6 neighbours at a mean 2.28 Å. One Zr has 6 O at 2.06 to 2.22 Å, and lies on a site of Y, which in the perfect crystal has 6 neighbours at a mean 2.28 Å. The largest moments, in μB, are 0.74 on O.", "nearest_atoms_Å": ["Zr 0.04 -1.10 -1.32", "Ca -0.04 1.10 1.32", "O -1.30 -0.48 0.11", "O 0.99 -2.67 -0.26", "O -0.93 -2.65 -2.41", "O 1.34 -0.41 -2.85", "O 1.45 0.03 -0.15", "O -1.36 0.09 -2.55", "O 1.14 -0.21 2.84", "O -1.06 2.55 -0.20", "O -1.48 2.28 2.75", "O 1.38 2.84 2.38"]}, "Bader_charges_and_volumes_in_HSE06": "Ca +1.60 e and 12.1 Å³; Zr +2.68 e and 10.7 Å³; the perfect host's O -1.49 e and 16.2 Å³; the perfect host's Y +2.23 e and 12.8 Å³", "elastic_dipole_eV": {"HSE06": [-3.4, -3.0, -4.3, 0.4, -1.9, 0.0], "DD-r²SCAN": [-3.7, -3.3, -4.5, 0.1, -2.1, 0.1], "HSEsol": [-3.9, -3.2, -4.6, 0.3, -1.9, 0.1]}, "relaxation_volume_Å3": {"HSE06": -3.8, "DD-r²SCAN": -3.9, "HSEsol": -4.0}, "relaxation_volume_with_the_Fermi_level_at_the_conduction_band_Å3": {"HSE06": 0.8, "DD-r²SCAN": 0.7, "HSEsol": 0.3}, "slopes_of_the_formation_energy": {"meV_per_%_of_biaxial_strain": {"(0 0 1)": {"HSE06": 22, "DD-r²SCAN": 25, "HSEsol": 25}, "(0 1 0)": {"HSE06": 48, "DD-r²SCAN": 49, "HSEsol": 52}, "(1 0 0)": {"HSE06": 40, "DD-r²SCAN": 42, "HSEsol": 38}}, "meV_per_%_of_strain_under_uniaxial_stress": {"[1 1 0], [1 -1 0]": {"HSE06": 9, "DD-r²SCAN": 10, "HSEsol": 10}, "[1 0 -1]": {"HSE06": -4, "DD-r²SCAN": -5, "HSEsol": -1}, "[1 0 1]": {"HSE06": 42, "DD-r²SCAN": 44, "HSEsol": 43}, "[0 1 -1]": {"HSE06": 20, "DD-r²SCAN": 19, "HSEsol": 20}, "[0 1 1]": {"HSE06": 12, "DD-r²SCAN": 15, "HSEsol": 11}}}}, {"charge": 0, "net_spin_μB": 0, "structure_in_HSE06": {"point_group_within_0.1_Å": "1", "in_words": "One Ca has 6 O at 2.35 to 2.45 Å, and lies on a site of Y, which in the perfect crystal has 6 neighbours at a mean 2.28 Å. One Zr has 6 O at 2.05 to 2.22 Å, and lies on a site of Y, which in the perfect crystal has 6 neighbours at a mean 2.28 Å.", "nearest_atoms_Å": ["Zr 0.01 -1.15 -1.32", "Ca -0.01 1.14 1.32", "O -1.34 -0.52 0.10", "O 0.95 -2.72 -0.27", "O -0.96 -2.70 -2.42", "O 1.31 -0.45 -2.87", "O 1.43 -0.02 -0.17", "O -1.40 0.05 -2.56", "O -1.54 2.23 2.73", "O 1.41 2.67 2.41", "O 1.10 -0.28 2.83", "O -1.10 2.53 -0.23"]}, "Bader_charges_and_volumes_in_HSE06": "Ca +1.60 e and 12.1 Å³; Zr +2.68 e and 10.7 Å³", "elastic_dipole_eV": {"HSE06": [-5.1, -4.8, -4.4, 0.0, -1.4, 0.3], "DD-r²SCAN": [-5.5, -5.3, -4.8, -0.1, -1.5, 0.4], "r²SCAN": [-5.2, -5.0, -4.6, -0.1, -1.4, 0.3], "HSEsol": [-5.3, -5.1, -4.6, -0.1, -1.4, 0.3]}, "relaxation_volume_Å3": {"HSE06": -5.1, "DD-r²SCAN": -5.3, "r²SCAN": -5.3, "HSEsol": -5.1}, "slopes_of_the_formation_energy": {"meV_per_%_of_biaxial_strain": {"(0 0 1)": {"HSE06": 56, "DD-r²SCAN": 60, "r²SCAN": 57, "HSEsol": 57}, "(0 1 0)": {"HSE06": 48, "DD-r²SCAN": 50, "r²SCAN": 48, "HSEsol": 49}, "(1 0 0)": {"HSE06": 43, "DD-r²SCAN": 46, "r²SCAN": 43, "HSEsol": 43}}, "meV_per_%_of_strain_under_uniaxial_stress": {"[1 1 0]": {"HSE06": 19, "DD-r²SCAN": 20, "r²SCAN": 19, "HSEsol": 19}, "[1 -1 0]": {"HSE06": 26, "DD-r²SCAN": 29, "r²SCAN": 26, "HSEsol": 27}, "[1 0 -1]": {"HSE06": 3, "DD-r²SCAN": 3, "r²SCAN": 3, "HSEsol": 2}, "[1 0 1]": {"HSE06": 36, "DD-r²SCAN": 38, "r²SCAN": 35, "HSEsol": 37}, "[0 1 -1], [0 1 1]": {"HSE06": 17, "DD-r²SCAN": 19, "r²SCAN": 17, "HSEsol": 17}}}}, {"charge": -1, "net_spin_μB": 1, "structure_in_HSE06": {"point_group_within_0.04_Å": "1", "in_words": "One Ca has 6 O at 2.35 to 2.43 Å, and lies on a site of Y, which in the perfect crystal has 6 neighbours at a mean 2.28 Å. One Zr has 6 O at 2.14 to 2.27 Å, and lies on a site of Y, which in the perfect crystal has 6 neighbours at a mean 2.28 Å. The largest moments, in μB, are 0.27 on Zr.", "nearest_atoms_Å": ["Ca -1.16 -1.35 -0.06", "Zr 1.16 1.35 0.06", "O 2.68 0.07 0.84", "O 2.66 2.36 -1.09", "O 0.27 2.88 1.27", "O -0.01 0.15 1.41", "O 0.49 -0.14 -1.37", "O -0.09 2.53 -1.43", "O -2.57 0.18 -1.14", "O 0.23 -2.89 1.04", "O -2.27 -2.78 -1.58", "O -2.71 -2.46 1.36"]}, "Bader_charges_and_volumes_in_HSE06": "Ca +1.60 e and 12.1 Å³; Zr +2.34 e and 14.2 Å³", "elastic_dipole_eV": {"HSE06": [-2.3, -1.6, -2.9, 1.7, -0.2, -1.4], "DD-r²SCAN": [-2.6, -1.8, -3.3, 1.7, -0.4, -1.6], "r²SCAN": [-2.5, -1.7, -3.0, 1.7, -0.3, -1.4], "HSEsol": [-2.5, -1.9, -3.2, 1.7, -0.3, -1.4]}, "relaxation_volume_Å3": {"HSE06": -2.4, "DD-r²SCAN": -2.6, "r²SCAN": -2.6, "HSEsol": -2.6}, "relaxation_volume_with_the_Fermi_level_at_the_conduction_band_Å3": {"HSE06": -7.1, "DD-r²SCAN": -7.3, "r²SCAN": -6.9, "HSEsol": -6.9}, "slopes_of_the_formation_energy": {"meV_per_%_of_biaxial_strain": {"(0 0 1)": {"HSE06": 10, "DD-r²SCAN": 11, "r²SCAN": 11, "HSEsol": 11}, "(0 1 0)": {"HSE06": 37, "DD-r²SCAN": 41, "r²SCAN": 38, "HSEsol": 39}, "(1 0 0)": {"HSE06": 23, "DD-r²SCAN": 25, "r²SCAN": 23, "HSEsol": 25}}, "meV_per_%_of_strain_under_uniaxial_stress": {"[1 1 0]": {"HSE06": 20, "DD-r²SCAN": 23, "r²SCAN": 22, "HSEsol": 22}, "[1 -1 0]": {"HSE06": -12, "DD-r²SCAN": -14, "r²SCAN": -13, "HSEsol": -13}, "[1 0 -1]": {"HSE06": 12, "DD-r²SCAN": 11, "r²SCAN": 12, "HSEsol": 12}, "[1 0 1]": {"HSE06": 17, "DD-r²SCAN": 22, "r²SCAN": 18, "HSEsol": 19}, "[0 1 -1]": {"HSE06": 29, "DD-r²SCAN": 30, "r²SCAN": 29, "HSEsol": 31}, "[0 1 1]": {"HSE06": -11, "DD-r²SCAN": -10, "r²SCAN": -11, "HSEsol": -10}}}}], "levels": [{"transition": "(+1/0)", "above_the_valence_band_eV": {"HSE06": 0.4, "DD-r²SCAN": 1.13, "HSEsol": 0.33}, "growth_of_its_distance_from_the_valence_band_meV_per_GPa": {"HSE06": -8, "DD-r²SCAN": -9, "HSEsol": -7}, "growth_of_its_distance_from_the_conduction_band_meV_per_GPa": {"HSE06": 37, "DD-r²SCAN": 38, "HSEsol": 34}}, {"transition": "(0/-1)", "above_the_valence_band_eV": {"HSE06": 5.44, "DD-r²SCAN": 6.19, "r²SCAN": 4.62, "HSEsol": 5.47}, "growth_of_its_distance_from_the_valence_band_meV_per_GPa": {"HSE06": 17, "DD-r²SCAN": 17, "r²SCAN": 17, "HSEsol": 16}, "growth_of_its_distance_from_the_conduction_band_meV_per_GPa": {"HSE06": 12, "DD-r²SCAN": 12, "r²SCAN": 10, "HSEsol": 11}}], "agreement_of_the_methods": "Each of the defect's volumes and slopes has 3 to 4 methods. Of the 32 that aren't close to zero, they agree on every sign, and their range is a median 8% of the largest size. They agree on the order of the charges' volumes.", "series_in_HSE06": {"hydrostatic_pressure": {"volume_change_%": [-1.5, 0.0, 1.5], "pressure_GPa": [2.31, 0.0, -2.16], "band_gap_eV": [5.75, 5.685, 5.621], "charge_+1": {"change_in_formation_energy_meV": [-57, 0, 51], "the_same_at_the_conduction_band_meV": [8, 0, -13], "mean_distance_from_Ca_to_its_6_nearest_O_Å": [2.352, 2.368, 2.385], "mean_distance_from_Zr_to_its_6_nearest_O_Å": [2.127, 2.135, 2.142]}, "charge_0": {"change_in_formation_energy_meV": [-74, 0, 69], "mean_distance_from_Ca_to_its_6_nearest_O_Å": [2.355, 2.371, 2.387], "mean_distance_from_Zr_to_its_6_nearest_O_Å": [2.127, 2.135, 2.143]}, "charge_-1": {"change_in_formation_energy_meV": [-36, 0, 32], "mean_distance_from_Ca_to_its_6_nearest_O_Å": [2.363, 2.379, 2.394], "mean_distance_from_Zr_to_its_6_nearest_O_Å": [2.163, 2.172, 2.18]}, "(+1/0)_above_the_valence_band_eV": [0.381, 0.398, 0.416], "(0/-1)_above_the_valence_band_eV": [5.473, 5.435, 5.398]}, "biaxial_strain_on_(0 0 1)_unless_another_is_named": {"strain_%": [-2.0, -1.0, 0.0, 1.0, 2.0], "stress_GPa": [-4.82, -2.34, 0.0, 2.22, 4.31], "volume_change_per_unit_strain": 1.02, "band_gap_eV": [5.732, 5.714, 5.685, 5.617, 5.537], "rise_of_the_valence_top_beyond_its_mean_slope_meV": [33, 13, 0, 23, 56], "charge_+1": {"plane": ["(0 1 0)", "(0 1 0)", null, "(0 0 1)", "(0 0 1)"], "change_in_formation_energy_meV": [-98, -42, 0, 32, 46], "the_same_at_the_conduction_band_meV": [-51, -13, 0, -36, -103], "mean_distance_from_Ca_to_its_6_nearest_O_Å": [2.342, 2.355, 2.368, 2.382, 2.404], "mean_distance_from_Zr_to_its_6_nearest_O_Å": [2.124, 2.129, 2.135, 2.14, 2.146]}, "charge_0": {"plane": ["(0 0 1)", "(0 0 1)", null, "(1 0 0)", "(1 0 0)"], "change_in_formation_energy_meV": [-122, -58, 0, 40, 76], "mean_distance_from_Ca_to_its_6_nearest_O_Å": [2.353, 2.362, 2.371, 2.383, 2.397], "mean_distance_from_Zr_to_its_6_nearest_O_Å": [2.124, 2.13, 2.135, 2.14, 2.145]}, "charge_-1": {"plane": ["(0 1 0)", "(0 1 0)", null, "(0 0 1)", "(0 0 1)"], "change_in_formation_energy_meV": [-108, -50, 0, -13, -37], "mean_distance_from_Ca_to_its_6_nearest_O_Å": [2.361, 2.37, 2.379, 2.391, 2.404], "mean_distance_from_Zr_to_its_6_nearest_O_Å": [2.161, 2.166, 2.172, 2.177, 2.183]}, "(+1/0)_above_the_valence_band_eV": [0.374, 0.381, 0.398, 0.406, 0.428], "(0/-1)_above_the_valence_band_eV": [5.449, 5.444, 5.435, 5.382, 5.322]}, "uniaxial_stress_along_[1 1 0]_unless_another_is_named": {"strain_%": [-1.0, 0.0, 1.0], "stress_GPa": [-1.86, 0.0, 1.8], "volume_change_per_unit_strain": 0.41, "band_gap_eV": [5.696, 5.685, 5.658], "rise_of_the_valence_top_beyond_its_mean_slope_meV": [5, 0, 8], "charge_+1": {"direction": ["[1 0 1]", null, "[1 0 -1]"], "change_in_formation_energy_meV": [-39, 0, 3], "the_same_at_the_conduction_band_meV": [-28, 0, -25], "mean_distance_from_Ca_to_its_6_nearest_O_Å": [2.365, 2.368, 2.374], "mean_distance_from_Zr_to_its_6_nearest_O_Å": [2.132, 2.135, 2.136]}, "charge_0": {"direction": ["[1 0 1]", null, "[1 0 -1]"], "change_in_formation_energy_meV": [-37, 0, 2], "mean_distance_from_Ca_to_its_6_nearest_O_Å": [2.367, 2.371, 2.375], "mean_distance_from_Zr_to_its_6_nearest_O_Å": [2.132, 2.135, 2.137]}, "charge_-1": {"direction": ["[0 1 -1]", null, "[1 -1 0]"], "change_in_formation_energy_meV": [-36, 0, -20], "mean_distance_from_Ca_to_its_6_nearest_O_Å": [2.375, 2.379, 2.383], "mean_distance_from_Zr_to_its_6_nearest_O_Å": [2.168, 2.172, 2.176]}, "(+1/0)_above_the_valence_band_eV": [0.399, 0.398, 0.397], "(0/-1)_above_the_valence_band_eV": [5.437, 5.435, 5.413]}}, "run_times": ["HSE06 relaxation and search for lower states of the perfect supercell, in the DFT code (160 atoms): 39 s on one H200.", "HSE06 relaxation and search for lower states, in the DFT code, 3 runs (160 atoms): 39 to 49 s each on one H100.", "HSE06 relaxations and searches for lower states under strain of the perfect supercell, in the DFT code, 5 runs (160 atoms): 66 to 134 s each on one H200.", "HSE06 relaxations and searches for lower states under strain of the perfect supercell, in the DFT code, 3 runs (160 atoms): 72 to 123 s each on one H100.", "HSE06 relaxations and searches for lower states under strain, in the DFT code, 3 runs (160 atoms): 257 to 358 s each on one H100.", "DD-r²SCAN relaxation and search for lower states of the perfect supercell, in the DFT code (160 atoms): 51 s on one H200.", "DD-r²SCAN relaxation and search for lower states, in the DFT code, 3 runs (160 atoms): 57 to 92 s each on one H100.", "r²SCAN relaxation and search for lower states of the perfect supercell, in the DFT code (160 atoms): 117 s on 16 vCPUs (AMD EPYC).", "r²SCAN relaxation and search for lower states, in the DFT code, 3 runs (160 atoms): 237 to 494 s each on 16 vCPUs (Intel Xeon 6975P-C).", "HSEsol relaxation and search for lower states of the perfect supercell, in the DFT code (160 atoms): 76 s on one H100.", "HSEsol relaxation and search for lower states, in the DFT code, 3 runs (160 atoms): 55 to 77 s each on one H100."]}